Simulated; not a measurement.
{"series": "Wet etching by HF₂⁻, with no further water molecules: Si–OSiH₃, with OH or CH₃ on the centre", "what_changes": "the number of CH₃ groups on the centre", "about": "These values are gathered from the members' own records, and the series may have further members that aren't given here. A pair of members is compared in the methods that have both. The methods disagree on it if two put it in opposite orders, each by more than any stated margin, and it's otherwise too close to tell if one is within that margin. Signs are counted likewise. A percentage is null where the mean size is within the margin. Agreement between methods doesn't show that they're right.", "quantities": [{"quantity": "the free-energy barrier at 25 °C, in kJ/mol, as the largest rise from the separate reactants, their complex or an intermediate", "methods_and_checks": ["Each cluster is a free molecule, whose name gives the bond that breaks after a dash, or as atoms 1 and 2 of its SMILES, and one step's rate isn't a film's etch rate. The functionals' values are def2-TZVPD single points by PySCF 2.15.1, in SMD water unless another continuum is named, on B3LYP-D4's structures, which a learned potential proposed, and with B3LYP-D4's vibrations. Any CCSD(T) is Psi4 1.11's DLPNO, with MP2's correction to the basis limit and ωB97M-V's solvation. The separate reactants are the cluster alone, and the etchant with its waters, each at 1 mol/L but for water, which is pure. Every method's barrier is along the path whose top is the lowest found by ωB97M-V, though it may start from a minimum beside that path, and every method's highest free energy is on that same path, which needn't be the lowest by the other methods. These calculations missed their check against measurements. ωB97M-V's barriers are 13 kJ/mol (17%) off on average for molecules in water, and order 49 of 53 clearly different pairs rightly, but its differences are about as far off as the measured ones are large. Against films' etch rates it's 27 kJ/mol (30%) off for Si, Ge and their compounds, and 44 (54%) too low for metals' oxides. It orders only 24 of 35 clear pairs of films rightly, and wrongly makes nitride faster than silica in dilute HF, and Ge slower than Si in H₂O₂.", "The continuum alone hydrates a small ion too weakly, so with few waters the separate reactants lie too high, by tens of kJ/mol where there are none, and the levels above them are too low. The barrier can still be much higher, with so little water to carry a proton or hydrate the group that leaves."], "members": [{"member": "Si(OH)₃–OSiH₃", "note": "Associative.", "ωB97M-V": 35.7, "PBE0-D3(BJ)": 40.8, "r²SCAN-D4": 37.3, "LC-ωPBE-D3(BJ)": 39.3, "CCSD(T)": 35.8, "ωB97M-V in C-PCM": 38.4}, {"member": "Si(CH₃)(OH)₂–OSiH₃", "note": "Associative.", "ωB97M-V": 42.8, "PBE0-D3(BJ)": 52.4, "r²SCAN-D4": 49.2, "LC-ωPBE-D3(BJ)": 48.6, "CCSD(T)": 42.9, "ωB97M-V in C-PCM": 45.7}], "agreement": {"margin": 4.0, "all methods": {"on_each_member's_sign": {"agree": 2, "disagree": 0}, "on_each_pair's_order": {"agree": 1, "disagree": 0}}, "PBE0-D3(BJ) against ωB97M-V": {"on_each_member's_sign": {"agree": 2, "disagree": 0}, "on_each_pair's_order": {"agree": 1, "disagree": 0}, "mean_difference": 7.35, "mean_absolute_difference_as_percent_of_the_mean_size": 18.7, "mean_absolute_difference_in_changes_between_members_as_percent_of_their_mean_size": 63.4}, "r²SCAN-D4 against ωB97M-V": {"on_each_member's_sign": {"agree": 2, "disagree": 0}, "on_each_pair's_order": {"agree": 1, "disagree": 0}, "mean_difference": 4.0, "mean_absolute_difference_as_percent_of_the_mean_size": 10.2, "mean_absolute_difference_in_changes_between_members_as_percent_of_their_mean_size": 67.6}, "LC-ωPBE-D3(BJ) against ωB97M-V": {"on_each_member's_sign": {"agree": 2, "disagree": 0}, "on_each_pair's_order": {"agree": 1, "disagree": 0}, "mean_difference": 4.7, "mean_absolute_difference_as_percent_of_the_mean_size": 12.0, "mean_absolute_difference_in_changes_between_members_as_percent_of_their_mean_size": 31.0}, "CCSD(T) against ωB97M-V": {"on_each_member's_sign": {"agree": 2, "disagree": 0}, "on_each_pair's_order": {"agree": 1, "disagree": 0}, "mean_difference": 0.1, "mean_absolute_difference_as_percent_of_the_mean_size": 0.3, "mean_absolute_difference_in_changes_between_members_as_percent_of_their_mean_size": 0.0}, "ωB97M-V in C-PCM against ωB97M-V": {"on_each_member's_sign": {"agree": 2, "disagree": 0}, "on_each_pair's_order": {"agree": 1, "disagree": 0}, "mean_difference": 2.8, "mean_absolute_difference_as_percent_of_the_mean_size": 7.1, "mean_absolute_difference_in_changes_between_members_as_percent_of_their_mean_size": 2.8}}}, {"quantity": "the path's highest free energy above the separate reactants at 25 °C, in kJ/mol", "methods_and_checks": ["Each cluster is a free molecule, whose name gives the bond that breaks after a dash, or as atoms 1 and 2 of its SMILES, and one step's rate isn't a film's etch rate. The functionals' values are def2-TZVPD single points by PySCF 2.15.1, in SMD water unless another continuum is named, on B3LYP-D4's structures, which a learned potential proposed, and with B3LYP-D4's vibrations. Any CCSD(T) is Psi4 1.11's DLPNO, with MP2's correction to the basis limit and ωB97M-V's solvation. The separate reactants are the cluster alone, and the etchant with its waters, each at 1 mol/L but for water, which is pure. Every method's barrier is along the path whose top is the lowest found by ωB97M-V, though it may start from a minimum beside that path, and every method's highest free energy is on that same path, which needn't be the lowest by the other methods. These calculations missed their check against measurements. ωB97M-V's barriers are 13 kJ/mol (17%) off on average for molecules in water, and order 49 of 53 clearly different pairs rightly, but its differences are about as far off as the measured ones are large. Against films' etch rates it's 27 kJ/mol (30%) off for Si, Ge and their compounds, and 44 (54%) too low for metals' oxides. It orders only 24 of 35 clear pairs of films rightly, and wrongly makes nitride faster than silica in dilute HF, and Ge slower than Si in H₂O₂.", "The continuum alone hydrates a small ion too weakly, so with few waters the separate reactants lie too high, by tens of kJ/mol where there are none, and the levels above them are too low. The barrier can still be much higher, with so little water to carry a proton or hydrate the group that leaves."], "members": [{"member": "Si(OH)₃–OSiH₃", "ωB97M-V": 28.0, "PBE0-D3(BJ)": 31.7, "r²SCAN-D4": 22.1, "LC-ωPBE-D3(BJ)": 37.2, "CCSD(T)": 28.8, "ωB97M-V in C-PCM": 31.1}, {"member": "Si(CH₃)(OH)₂–OSiH₃", "ωB97M-V": 37.2, "PBE0-D3(BJ)": 45.8, "r²SCAN-D4": 36.4, "LC-ωPBE-D3(BJ)": 48.3, "CCSD(T)": 38.1, "ωB97M-V in C-PCM": 40.9}], "agreement": {"margin": 4.0, "all methods": {"on_each_member's_sign": {"agree": 2, "disagree": 0}, "on_each_pair's_order": {"agree": 1, "disagree": 0}}, "PBE0-D3(BJ) against ωB97M-V": {"on_each_member's_sign": {"agree": 2, "disagree": 0}, "on_each_pair's_order": {"agree": 1, "disagree": 0}, "mean_difference": 6.15, "mean_absolute_difference_as_percent_of_the_mean_size": 18.9, "mean_absolute_difference_in_changes_between_members_as_percent_of_their_mean_size": 53.3}, "r²SCAN-D4 against ωB97M-V": {"on_each_member's_sign": {"agree": 2, "disagree": 0}, "on_each_pair's_order": {"agree": 1, "disagree": 0}, "mean_difference": -3.35, "mean_absolute_difference_as_percent_of_the_mean_size": 10.3, "mean_absolute_difference_in_changes_between_members_as_percent_of_their_mean_size": 55.4}, "LC-ωPBE-D3(BJ) against ωB97M-V": {"on_each_member's_sign": {"agree": 2, "disagree": 0}, "on_each_pair's_order": {"agree": 1, "disagree": 0}, "mean_difference": 10.1, "mean_absolute_difference_as_percent_of_the_mean_size": 31.1, "mean_absolute_difference_in_changes_between_members_as_percent_of_their_mean_size": 20.7}, "CCSD(T) against ωB97M-V": {"on_each_member's_sign": {"agree": 2, "disagree": 0}, "on_each_pair's_order": {"agree": 1, "disagree": 0}, "mean_difference": 0.85, "mean_absolute_difference_as_percent_of_the_mean_size": 2.6, "mean_absolute_difference_in_changes_between_members_as_percent_of_their_mean_size": 1.1}, "ωB97M-V in C-PCM against ωB97M-V": {"on_each_member's_sign": {"agree": 2, "disagree": 0}, "on_each_pair's_order": {"agree": 1, "disagree": 0}, "mean_difference": 3.4, "mean_absolute_difference_as_percent_of_the_mean_size": 10.4, "mean_absolute_difference_in_changes_between_members_as_percent_of_their_mean_size": 6.5}}}]}